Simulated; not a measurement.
{"formula": "Fr2PoO3", "space_group": "P-3", "property": "band gap", "method": {"name": "HSE06, without phonons or spin–orbit coupling, but for the values that name the coupling", "program": "dft", "known_error": "In our tests on crystals other than halides to which it gave 4 to 6 eV, HSE06 missed 14 measured band gaps by 0.4 eV on average, nearly always too narrow, and 28 edges of absorption by as much, either way."}, "notes": ["HSE06's band edges were sought on its k-mesh, at points where the ground state's bands lie at or near their edges, and where its own levels pointed to a narrower gap. So a place that symmetry doesn't fix is usually taken from those bands, and is only rough.", "The change that spin–orbit coupling makes to the gap is from HSE06 made self-consistent with it.", "Coordinates of k are in the reciprocal axes of the conventional cell.", "The remaining notes are on the crystal's structure and ground state.", "Nearly all the compounds of Fr and Po from which the hull is built are copies of like elements' compounds, so a missing competing phase is likelier than usual."], "structure": {"cell": {"a": 6.931, "c": 7.942}, "sites": [["Fr", "1a", 0, 0, 0], ["Fr", "1b", 0, 0, 0.5], ["Fr", "2d", "1/3", "2/3", 0.1209], ["Po", "2d", "1/3", "2/3", 0.6407], ["O", "6g", 0.1183, 0.3912, 0.7576]], "relaxed_in": "r²SCAN+rVV10", "starting_structure": "a guess, made by putting other elements into another crystal's structure, with its cell estimated from like compounds, by learned potentials and a fit to DFT's volumes"}, "values": {"band_gap_eV": 4.37, "gap_type": "indirect", "valence_top_at": "A", "conduction_bottom_at": "near k = (0.33, 0.33, 0.29)", "least_direct_gap_eV": 4.53, "least_direct_gap_at": "near k = (0.28, 0.33, 0.38)", "band_gap_with_spin_orbit_eV": 4.28, "least_direct_gap_with_spin_orbit_eV": 4.45}, "ground_state": {"method": "r²SCAN+rVV10", "program": "dft", "energy_above_hull_meV_per_atom": 0, "band_gap_eV": 3.54, "band_gap_with_spin_orbit_eV": 3.45, "magnetic_order": "none"}, "run_times": {"this_property": ["HSE06 single point with band energies, 2 runs (12 atoms, 18 k-points): 14 s (bands at 2 k-points) and 23 s (bands at 5 k-points) on 16 vCPUs (AMD EPYC).", "HSE06+SOC single point with band energies (12 atoms, 18 k-points, bands at 2 k-points): 16 min on 32 vCPUs (Intel Xeon).", "Together these used 8.5 vCPU-hours."]}}